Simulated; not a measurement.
{"formula": "K8As2Po", "space_group": "Immm", "property": "Bader charges", "method": {"name": "r²SCAN+rVV10, with Bader's analysis of the density", "program": "our DFT code", "known_error": "In our tests on over 100 crystals, our DFT code's and VASP's mean charges of an element differed by 0.01 e in the median, and by about 0.3 e at most, in perchlorates, where our DFT code's match a calculation with all the electrons."}, "notes": ["A Bader charge is not an oxidation state: in a salt it's usually smaller, and in an alloy it also counts how the atoms share the space.", "Our own script averages the atoms' charges, and gives any maximum of the density on a bond between two like atoms of a non-metal or metalloid to those atoms.", "The values leave out spin–orbit coupling.", "The remaining notes are on the crystal's structure and ground state.", "Nearly all the compounds of Po from which the hull is built are copies of like elements' compounds, so a missing competing phase is likelier than usual."], "caution": "The crystal's structure or ground state is in some doubt; see the notes after the results.", "values": {"mean_charges_e": {"K": 0.71, "As": -2.07, "Po": -1.54}, "mean_basin_volumes_Å3": {"K": 24.8, "As": 62.0, "Po": 71.1}}, "structure": {"cell": {"a": 5.556, "b": 8.421, "c": 16.903}, "sites": [["K", "4g", 0, 0.3001, 0], ["K", "4i", 0, 0, 0.1699], ["K", "8l", 0, 0.2245, 0.3378], ["As", "4j", 0.5, 0, 0.3181], ["Po", "2b", 0, 0.5, 0.5]], "relaxed_in": "r²SCAN+rVV10", "starting_structure": "a guess, made by putting other elements into another crystal's structure, with its cell estimated from like compounds, by learned potentials and a fit to DFT's volumes"}, "ground_state": {"method": "r²SCAN+rVV10", "program": "our DFT code", "energy_above_hull_meV_per_atom": 1, "magnetic_order": "none"}, "notes_on_the_results": {"notes": ["The remaining notes are on the crystal's structure and ground state.", "Spin–orbit coupling narrows the gap in r²SCAN+rVV10 little, if at all. In our tests on such compounds of Pb, Bi or Po, that gap was typically 20 to 30% narrower than HSE06's, which may itself be too wide."]}, "run_times": {"this_property": ["Our DFT code, r²SCAN+rVV10 single point with Bader charges (11 atoms, 120 k-points): 72 s on 4 vCPUs (Intel Xeon)."]}}